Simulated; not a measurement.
{"series": "Reactions with Al(C2H5)3 in the gas: exchange of ligands, by its Al–C2H5, at a precursor's Cl", "what_changes": "the precursor, which may be a fragment of one or the product of its earlier exchanges, and may never have been made", "about": "These values are gathered from the members' own records, and the series may have further members that aren't given here. A pair of members is compared in the methods that have both. The methods disagree on it if two put it in opposite orders, each by more than any stated margin, and it's otherwise too close to tell if one is within that margin. Signs are counted likewise. A percentage is null where the mean size is within the margin. Agreement between methods doesn't show that they're right.", "quantities": [{"quantity": "the reaction's enthalpy at 298 K, in kJ/mol", "methods_and_checks": ["Single points in def2-TZVPD in PySCF, on ωB97X-D3(BJ) structures (or in a few cases ωB97X-V's) that the learned potential OrbMol-v2 proposed, with harmonic thermal terms. Each is one reaction of free molecules in the gas, which was listed by rule, and the pair may react faster in another way. Against measurements on small molecules, ωB97M-V missed three of our five marks. Its reaction enthalpies are off by 7 kJ/mol on average (8%) in 27 cases with no transition metal, which passed, and by 20 (24%) in 14 with one, which missed. Its 16 rates of abstraction are off threefold on average, which passed. Its 12 other rates are off twentyfold, and their changes between like cases by 106%, which missed. The worst are its only two of transition metals: Ti(NMe2)4 with NH3 is ten million times too slow, for no known reason, and Fe(CO)4 with H2, which changes spin, 20,000 times too fast. Its 20 activation energies are off by 7 kJ/mol (42%), which missed. In that order CCSD(T), which lacks that Ti case, is off by 6%, 16%, elevenfold, eightfold and 21%. Four more cases have no calculated rate. Nearly all the rates are of silanes and germanes, and none is of Mo, W, Ru, Rh or Ir, nor of an exchange between centres, a silylation, an addition to an oxo or a transfer of O."], "members": [{"member": "Al(CH3)2Cl + Al(C2H5)3 → Al(C2H5)(CH3)2 + Al(C2H5)2Cl", "ωB97M-V": -1.3, "PW6B95-D3(BJ)": -1.8, "PBE0-D3(BJ)": -1.3, "r²SCAN-D4": -1.1}, {"member": "AlCl3 + Al(C2H5)3 → Al(C2H5)Cl2 + Al(C2H5)2Cl", "ωB97M-V": -39.1, "PW6B95-D3(BJ)": -40.0, "PBE0-D3(BJ)": -39.8, "r²SCAN-D4": -38.0}, {"member": "BCl3 + Al(C2H5)3 → BCl2CH2CH3 + Al(C2H5)2Cl", "note": "Its own record has doubts.", "ωB97M-V": -126.7, "PW6B95-D3(BJ)": -125.5, "PBE0-D3(BJ)": -124.8, "r²SCAN-D4": -126.2}, {"member": "Co(tmeda)Cl2 + Al(C2H5)3 → Co(tmeda)(C2H5)Cl + Al(C2H5)2Cl (tmeda is tetramethylethylenediamine, C6H16N2) (Co(tmeda)Cl2 as a quartet) (Co(tmeda)(C2H5)Cl as a quartet)", "note": "Its own record has doubts.", "ωB97M-V": 26.2, "PW6B95-D3(BJ)": 26.8, "PBE0-D3(BJ)": 26.3, "r²SCAN-D4": 17.0}, {"member": "CoCl2 + Al(C2H5)3 → Co(C2H5)Cl + Al(C2H5)2Cl (CoCl2 as a quartet) (Co(C2H5)Cl as a quartet)", "note": "Its own record has doubts.", "ωB97M-V": -6.2, "PW6B95-D3(BJ)": -11.3, "PBE0-D3(BJ)": -14.4, "r²SCAN-D4": -13.2}, {"member": "CrO2Cl2 + Al(C2H5)3 → CrO2(C2H5)Cl + Al(C2H5)2Cl", "note": "Its own record has doubts.", "ωB97M-V": -121.8, "PW6B95-D3(BJ)": -114.5, "PBE0-D3(BJ)": -111.5, "r²SCAN-D4": -102.3}, {"member": "CuCl + Al(C2H5)3 → Cu(C2H5) + Al(C2H5)2Cl", "note": "Its own record has doubts.", "ωB97M-V": -27.6, "PW6B95-D3(BJ)": -37.0, "PBE0-D3(BJ)": -35.5, "r²SCAN-D4": -53.3}, {"member": "GeCl4 + Al(C2H5)3 → GeCl3CH2CH3 + Al(C2H5)2Cl", "ωB97M-V": -137.5, "PW6B95-D3(BJ)": -137.1, "PBE0-D3(BJ)": -137.2, "r²SCAN-D4": -138.3}, {"member": "HfCl4 + Al(C2H5)3 → Hf(C2H5)Cl3 + Al(C2H5)2Cl", "note": "Its own record has doubts.", "ωB97M-V": 6.6, "PW6B95-D3(BJ)": 7.3, "PBE0-D3(BJ)": 6.8, "r²SCAN-D4": 7.3}, {"member": "InCl3 + Al(C2H5)3 → In(C2H5)Cl2 + Al(C2H5)2Cl", "note": "Its own record has doubts.", "ωB97M-V": -79.0, "PW6B95-D3(BJ)": -80.3, "PBE0-D3(BJ)": -80.0, "r²SCAN-D4": -82.0}, {"member": "IrCl(CO)3 + Al(C2H5)3 → Ir(C2H5)(CO)3 + Al(C2H5)2Cl", "note": "Its own record has doubts.", "ωB97M-V": -57.8, "PW6B95-D3(BJ)": -59.5, "PBE0-D3(BJ)": -61.4, "r²SCAN-D4": -66.1}, {"member": "IrCl3 + Al(C2H5)3 → Ir(C2H5)Cl2 + Al(C2H5)2Cl (IrCl3 as a triplet) (Ir(C2H5)Cl2 as a triplet)", "note": "Its own record has doubts.", "ωB97M-V": -191.8, "PW6B95-D3(BJ)": -186.5, "PBE0-D3(BJ)": -187.0, "r²SCAN-D4": -188.6}, {"member": "MoCl4 + Al(C2H5)3 → Mo(C2H5)Cl3 + Al(C2H5)2Cl (MoCl4 as a triplet) (Mo(C2H5)Cl3 as a triplet)", "note": "Its own record has doubts.", "ωB97M-V": -82.6, "PW6B95-D3(BJ)": -77.6, "PBE0-D3(BJ)": -79.6, "r²SCAN-D4": -77.8}, {"member": "MoCl5 + Al(C2H5)3 → Mo(C2H5)Cl4 + Al(C2H5)2Cl", "note": "Its own record has doubts.", "ωB97M-V": -123.6, "PW6B95-D3(BJ)": -116.2, "PBE0-D3(BJ)": -113.5, "r²SCAN-D4": -105.6}, {"member": "MoO2Cl2 + Al(C2H5)3 → MoO2(C2H5)Cl + Al(C2H5)2Cl", "note": "Its own record has doubts.", "ωB97M-V": -69.9, "PW6B95-D3(BJ)": -66.7, "PBE0-D3(BJ)": -66.4, "r²SCAN-D4": -63.0}, {"member": "MoOCl3 + Al(C2H5)3 → MoO(C2H5)Cl2 + Al(C2H5)2Cl", "ωB97M-V": -100.6, "PW6B95-D3(BJ)": -96.4, "PBE0-D3(BJ)": -97.2, "r²SCAN-D4": -94.4}, {"member": "MoOCl4 + Al(C2H5)3 → MoO(C2H5)Cl3 + Al(C2H5)2Cl", "note": "Its own record has doubts.", "ωB97M-V": -114.1, "PW6B95-D3(BJ)": -105.0, "PBE0-D3(BJ)": -103.3, "r²SCAN-D4": -95.3}, {"member": "NbCl5 + Al(C2H5)3 → Nb(C2H5)Cl4 + Al(C2H5)2Cl", "note": "Its own record has doubts.", "ωB97M-V": -77.6, "PW6B95-D3(BJ)": -71.0, "PBE0-D3(BJ)": -69.7, "r²SCAN-D4": -65.0}, {"member": "Ni(tmeda)Cl2 + Al(C2H5)3 → Ni(tmeda)(C2H5)Cl + Al(C2H5)2Cl (tmeda is tetramethylethylenediamine, C6H16N2) (Ni(tmeda)Cl2 as a triplet) (Ni(tmeda)(C2H5)Cl as a triplet)", "note": "Its own record has doubts.", "ωB97M-V": 22.1, "PW6B95-D3(BJ)": 21.6, "PBE0-D3(BJ)": 22.7, "r²SCAN-D4": 16.6}, {"member": "NiCl2 + Al(C2H5)3 → Ni(C2H5)Cl + Al(C2H5)2Cl (NiCl2 as a triplet)", "note": "Its own record has doubts.", "ωB97M-V": -27.5, "PW6B95-D3(BJ)": -33.1, "PBE0-D3(BJ)": -24.9, "r²SCAN-D4": -52.5}, {"member": "PtCl2(CO)2 + Al(C2H5)3 → Pt(C2H5)Cl(CO)2 + Al(C2H5)2Cl", "note": "Its own record has doubts.", "ωB97M-V": -124.2, "PW6B95-D3(BJ)": -122.2, "PBE0-D3(BJ)": -120.6, "r²SCAN-D4": -122.0}, {"member": "ReCl5 + Al(C2H5)3 → Re(C2H5)Cl4 + Al(C2H5)2Cl (ReCl5 as a triplet) (Re(C2H5)Cl4 as a triplet)", "note": "Its own record has doubts.", "ωB97M-V": -136.8, "PW6B95-D3(BJ)": -130.0, "PBE0-D3(BJ)": -129.0, "r²SCAN-D4": -124.4}, {"member": "RhCl(CO)2 + Al(C2H5)3 → Rh(C2H5)(CO)2 + Al(C2H5)2Cl", "ωB97M-V": -102.8, "PW6B95-D3(BJ)": -104.0, "PBE0-D3(BJ)": -101.9, "r²SCAN-D4": -106.1}, {"member": "RhCl(PF3)2 + Al(C2H5)3 → Rh(C2H5)(PF3)2 + Al(C2H5)2Cl", "note": "Its own record has doubts.", "ωB97M-V": -110.6, "PW6B95-D3(BJ)": -111.0, "PBE0-D3(BJ)": -109.5, "r²SCAN-D4": -109.2}, {"member": "RhCl3 + Al(C2H5)3 → Rh(C2H5)Cl2 + Al(C2H5)2Cl", "note": "Its own record has doubts.", "ωB97M-V": -204.0, "PW6B95-D3(BJ)": -202.2, "PBE0-D3(BJ)": -200.8, "r²SCAN-D4": -199.8}, {"member": "RuCl4 + Al(C2H5)3 → Ru(C2H5)Cl3 + Al(C2H5)2Cl", "note": "Its own record has doubts.", "ωB97M-V": -164.9, "PW6B95-D3(BJ)": -158.8, "PBE0-D3(BJ)": -159.9, "r²SCAN-D4": -155.4}, {"member": "ScCl3 + Al(C2H5)3 → Sc(C2H5)Cl2 + Al(C2H5)2Cl", "note": "Its own record has doubts.", "ωB97M-V": 19.7, "PW6B95-D3(BJ)": 20.4, "PBE0-D3(BJ)": 21.0, "r²SCAN-D4": 19.1}, {"member": "SiCl4 + Al(C2H5)3 → SiCl3CH2CH3 + Al(C2H5)2Cl", "ωB97M-V": -115.6, "PW6B95-D3(BJ)": -115.6, "PBE0-D3(BJ)": -116.2, "r²SCAN-D4": -116.2}, {"member": "SiHCl3 + Al(C2H5)3 → SiHCl2CH2CH3 + Al(C2H5)2Cl", "ωB97M-V": -104.2, "PW6B95-D3(BJ)": -104.3, "PBE0-D3(BJ)": -104.6, "r²SCAN-D4": -104.6}, {"member": "SnCl2 + Al(C2H5)3 → Sn(C2H5)Cl + Al(C2H5)2Cl", "note": "Its own record has doubts.", "ωB97M-V": -21.9, "PW6B95-D3(BJ)": -18.4, "PBE0-D3(BJ)": -19.8, "r²SCAN-D4": -18.1}, {"member": "SnCl4 + Al(C2H5)3 → Sn(C2H5)Cl3 + Al(C2H5)2Cl", "note": "Its own record has doubts.", "ωB97M-V": -118.2, "PW6B95-D3(BJ)": -118.5, "PBE0-D3(BJ)": -118.8, "r²SCAN-D4": -119.6}, {"member": "TaCl5 + Al(C2H5)3 → Ta(C2H5)Cl4 + Al(C2H5)2Cl", "note": "Its own record has doubts.", "ωB97M-V": -59.6, "PW6B95-D3(BJ)": -55.2, "PBE0-D3(BJ)": -55.0, "r²SCAN-D4": -53.0}, {"member": "Ti(CH3)Cl3 + Al(C2H5)3 → Ti(C2H5)(CH3)Cl2 + Al(C2H5)2Cl", "note": "Its own record has doubts.", "ωB97M-V": -12.7, "PW6B95-D3(BJ)": -8.7, "PBE0-D3(BJ)": -7.9, "r²SCAN-D4": -4.8}, {"member": "TiCl4 + Al(C2H5)3 → Ti(C2H5)Cl3 + Al(C2H5)2Cl", "note": "Its own record has doubts.", "ωB97M-V": -40.9, "PW6B95-D3(BJ)": -34.1, "PBE0-D3(BJ)": -32.4, "r²SCAN-D4": -26.4}, {"member": "VCl4 + Al(C2H5)3 → V(C2H5)Cl3 + Al(C2H5)2Cl", "note": "Its own record has doubts.", "ωB97M-V": -79.3, "PW6B95-D3(BJ)": -71.3, "PBE0-D3(BJ)": -67.8, "r²SCAN-D4": -60.1}, {"member": "VOCl3 + Al(C2H5)3 → VO(C2H5)Cl2 + Al(C2H5)2Cl", "note": "Its own record has doubts.", "ωB97M-V": -80.6, "PW6B95-D3(BJ)": -73.0, "PBE0-D3(BJ)": -70.6, "r²SCAN-D4": -63.6}, {"member": "WCl5 + Al(C2H5)3 → W(C2H5)Cl4 + Al(C2H5)2Cl", "note": "Its own record has doubts.", "ωB97M-V": -101.6, "PW6B95-D3(BJ)": -96.1, "PBE0-D3(BJ)": -95.9, "r²SCAN-D4": -94.3}, {"member": "WCl6 + Al(C2H5)3 → W(C2H5)Cl5 + Al(C2H5)2Cl", "ωB97M-V": -90.2, "PW6B95-D3(BJ)": -77.6, "PBE0-D3(BJ)": -75.7, "r²SCAN-D4": -66.7}, {"member": "WO2Cl2 + Al(C2H5)3 → WO2(C2H5)Cl + Al(C2H5)2Cl", "ωB97M-V": -68.6, "PW6B95-D3(BJ)": -66.1, "PBE0-D3(BJ)": -66.3, "r²SCAN-D4": -63.6}, {"member": "WOCl4 + Al(C2H5)3 → WO(C2H5)Cl3 + Al(C2H5)2Cl", "note": "Its own record has doubts.", "ωB97M-V": -92.3, "PW6B95-D3(BJ)": -85.7, "PBE0-D3(BJ)": -85.3, "r²SCAN-D4": -81.0}, {"member": "YCl3 + Al(C2H5)3 → Y(C2H5)Cl2 + Al(C2H5)2Cl", "note": "Its own record has doubts.", "ωB97M-V": 48.4, "PW6B95-D3(BJ)": 46.4, "PBE0-D3(BJ)": 47.4, "r²SCAN-D4": 45.2}, {"member": "ZnCl2 + Al(C2H5)3 → Zn(C2H5)Cl + Al(C2H5)2Cl", "ωB97M-V": -49.4, "PW6B95-D3(BJ)": -51.0, "PBE0-D3(BJ)": -50.0, "r²SCAN-D4": -54.2}, {"member": "ZrCl4 + Al(C2H5)3 → Zr(C2H5)Cl3 + Al(C2H5)2Cl", "ωB97M-V": 3.6, "PW6B95-D3(BJ)": 4.8, "PBE0-D3(BJ)": 6.1, "r²SCAN-D4": 6.8}], "agreement": {"margin": 4.0, "all methods": {"on_each_member's_sign": {"agree": 41, "disagree": 0, "too_close_to_tell": 2}, "on_each_pair's_order": {"agree": 821, "disagree": 14, "too_close_to_tell": 68}}, "PW6B95-D3(BJ) against ωB97M-V": {"on_each_member's_sign": {"agree": 41, "disagree": 0, "too_close_to_tell": 2}, "on_each_pair's_order": {"agree": 858, "disagree": 0, "too_close_to_tell": 45}, "mean_difference": 2.34, "mean_absolute_difference_as_percent_of_the_mean_size": 4.8, "mean_absolute_difference_in_changes_between_members_as_percent_of_their_mean_size": 7.2}, "PBE0-D3(BJ) against ωB97M-V": {"on_each_member's_sign": {"agree": 41, "disagree": 0, "too_close_to_tell": 2}, "on_each_pair's_order": {"agree": 854, "disagree": 4, "too_close_to_tell": 45}, "mean_difference": 3.05, "mean_absolute_difference_as_percent_of_the_mean_size": 5.3, "mean_absolute_difference_in_changes_between_members_as_percent_of_their_mean_size": 7.9}, "r²SCAN-D4 against ωB97M-V": {"on_each_member's_sign": {"agree": 41, "disagree": 0, "too_close_to_tell": 2}, "on_each_pair's_order": {"agree": 821, "disagree": 14, "too_close_to_tell": 68}, "mean_difference": 3.32, "mean_absolute_difference_as_percent_of_the_mean_size": 10.0, "mean_absolute_difference_in_changes_between_members_as_percent_of_their_mean_size": 16.7}}}, {"quantity": "the enthalpy of the fastest path's highest saddle over the free reactants at 298 K, in kJ/mol", "methods_and_checks": ["Single points in def2-TZVPD in PySCF, on ωB97X-D3(BJ) structures (or in a few cases ωB97X-V's) that the learned potential OrbMol-v2 proposed, with harmonic thermal terms. Each is one reaction of free molecules in the gas, which was listed by rule, and the pair may react faster in another way. Against measurements on small molecules, ωB97M-V missed three of our five marks. Its reaction enthalpies are off by 7 kJ/mol on average (8%) in 27 cases with no transition metal, which passed, and by 20 (24%) in 14 with one, which missed. Its 16 rates of abstraction are off threefold on average, which passed. Its 12 other rates are off twentyfold, and their changes between like cases by 106%, which missed. The worst are its only two of transition metals: Ti(NMe2)4 with NH3 is ten million times too slow, for no known reason, and Fe(CO)4 with H2, which changes spin, 20,000 times too fast. Its 20 activation energies are off by 7 kJ/mol (42%), which missed. In that order CCSD(T), which lacks that Ti case, is off by 6%, 16%, elevenfold, eightfold and 21%. Four more cases have no calculated rate. Nearly all the rates are of silanes and germanes, and none is of Mo, W, Ru, Rh or Ir, nor of an exchange between centres, a silylation, an addition to an oxo or a transfer of O."], "members": [{"member": "BCl3 + Al(C2H5)3 → BCl2CH2CH3 + Al(C2H5)2Cl", "note": "Its own record has doubts.", "ωB97M-V": -5.8, "PW6B95-D3(BJ)": -9.2, "PBE0-D3(BJ)": -9.3, "r²SCAN-D4": -8.5}, {"member": "CuCl + Al(C2H5)3 → Cu(C2H5) + Al(C2H5)2Cl", "note": "Its own record has doubts.", "ωB97M-V": -129.7, "PW6B95-D3(BJ)": -140.4, "PBE0-D3(BJ)": -137.4, "r²SCAN-D4": -158.5}, {"member": "GeCl4 + Al(C2H5)3 → GeCl3CH2CH3 + Al(C2H5)2Cl", "ωB97M-V": 41.7, "PW6B95-D3(BJ)": 33.3, "PBE0-D3(BJ)": 35.3, "r²SCAN-D4": 36.0}, {"member": "HfCl4 + Al(C2H5)3 → Hf(C2H5)Cl3 + Al(C2H5)2Cl", "note": "Its own record has doubts.", "ωB97M-V": -22.2, "PW6B95-D3(BJ)": -23.0, "PBE0-D3(BJ)": -18.3, "r²SCAN-D4": -13.1}, {"member": "InCl3 + Al(C2H5)3 → In(C2H5)Cl2 + Al(C2H5)2Cl", "note": "Its own record has doubts.", "ωB97M-V": -122.5, "PW6B95-D3(BJ)": -122.5, "PBE0-D3(BJ)": -120.6, "r²SCAN-D4": -120.7}, {"member": "IrCl(CO)3 + Al(C2H5)3 → Ir(C2H5)(CO)3 + Al(C2H5)2Cl", "note": "Its own record has doubts.", "ωB97M-V": -47.0, "PW6B95-D3(BJ)": -45.8, "PBE0-D3(BJ)": -50.5, "r²SCAN-D4": -50.6}, {"member": "MoCl4 + Al(C2H5)3 → Mo(C2H5)Cl3 + Al(C2H5)2Cl (MoCl4 as a triplet) (Mo(C2H5)Cl3 as a triplet)", "note": "Its own record has doubts.", "ωB97M-V": -106.5, "PW6B95-D3(BJ)": -114.2, "PBE0-D3(BJ)": -109.7, "r²SCAN-D4": -103.3}, {"member": "MoOCl4 + Al(C2H5)3 → MoO(C2H5)Cl3 + Al(C2H5)2Cl", "note": "Its own record has doubts.", "ωB97M-V": -40.0, "PW6B95-D3(BJ)": -45.1, "PBE0-D3(BJ)": -38.0, "r²SCAN-D4": -31.9}, {"member": "NbCl5 + Al(C2H5)3 → Nb(C2H5)Cl4 + Al(C2H5)2Cl", "note": "Its own record has doubts.", "ωB97M-V": -81.5, "PW6B95-D3(BJ)": -83.0, "PBE0-D3(BJ)": -74.0, "r²SCAN-D4": -64.2}, {"member": "PtCl2(CO)2 + Al(C2H5)3 → Pt(C2H5)Cl(CO)2 + Al(C2H5)2Cl", "note": "Its own record has doubts.", "ωB97M-V": -10.8, "PW6B95-D3(BJ)": -13.8, "PBE0-D3(BJ)": -14.1, "r²SCAN-D4": -14.7}, {"member": "RhCl3 + Al(C2H5)3 → Rh(C2H5)Cl2 + Al(C2H5)2Cl", "note": "Its own record has doubts.", "ωB97M-V": -242.8, "PW6B95-D3(BJ)": -246.0, "PBE0-D3(BJ)": -245.1, "r²SCAN-D4": -250.6}, {"member": "RuCl4 + Al(C2H5)3 → Ru(C2H5)Cl3 + Al(C2H5)2Cl", "note": "Its own record has doubts.", "ωB97M-V": -36.1, "PW6B95-D3(BJ)": -41.3, "PBE0-D3(BJ)": -38.1, "r²SCAN-D4": -38.3}, {"member": "SiCl4 + Al(C2H5)3 → SiCl3CH2CH3 + Al(C2H5)2Cl", "ωB97M-V": 69.6, "PW6B95-D3(BJ)": 60.2, "PBE0-D3(BJ)": 62.5, "r²SCAN-D4": 68.0}, {"member": "SiHCl3 + Al(C2H5)3 → SiHCl2CH2CH3 + Al(C2H5)2Cl", "ωB97M-V": 48.8, "PW6B95-D3(BJ)": 38.8, "PBE0-D3(BJ)": 39.2, "r²SCAN-D4": 45.8}, {"member": "SnCl2 + Al(C2H5)3 → Sn(C2H5)Cl + Al(C2H5)2Cl", "note": "Its own record has doubts.", "ωB97M-V": -75.2, "PW6B95-D3(BJ)": -73.7, "PBE0-D3(BJ)": -72.4, "r²SCAN-D4": -70.0}, {"member": "SnCl4 + Al(C2H5)3 → Sn(C2H5)Cl3 + Al(C2H5)2Cl", "note": "Its own record has doubts.", "ωB97M-V": -14.0, "PW6B95-D3(BJ)": -18.3, "PBE0-D3(BJ)": -15.8, "r²SCAN-D4": -14.4}, {"member": "TaCl5 + Al(C2H5)3 → Ta(C2H5)Cl4 + Al(C2H5)2Cl", "note": "Its own record has doubts.", "ωB97M-V": -75.5, "PW6B95-D3(BJ)": -77.1, "PBE0-D3(BJ)": -67.1, "r²SCAN-D4": -59.4}, {"member": "TiCl4 + Al(C2H5)3 → Ti(C2H5)Cl3 + Al(C2H5)2Cl", "note": "Its own record has doubts.", "ωB97M-V": -18.4, "PW6B95-D3(BJ)": -25.3, "PBE0-D3(BJ)": -21.9, "r²SCAN-D4": -19.8}, {"member": "VCl4 + Al(C2H5)3 → V(C2H5)Cl3 + Al(C2H5)2Cl", "note": "Its own record has doubts.", "ωB97M-V": -21.7, "PW6B95-D3(BJ)": -28.3, "PBE0-D3(BJ)": -24.9, "r²SCAN-D4": -24.2}, {"member": "VOCl3 + Al(C2H5)3 → VO(C2H5)Cl2 + Al(C2H5)2Cl", "note": "Its own record has doubts.", "ωB97M-V": -13.8, "PW6B95-D3(BJ)": -30.9, "PBE0-D3(BJ)": -25.1, "r²SCAN-D4": -35.1}, {"member": "WCl6 + Al(C2H5)3 → W(C2H5)Cl5 + Al(C2H5)2Cl", "ωB97M-V": 53.4, "PW6B95-D3(BJ)": 38.6, "PBE0-D3(BJ)": 49.6, "r²SCAN-D4": 58.7}, {"member": "WOCl4 + Al(C2H5)3 → WO(C2H5)Cl3 + Al(C2H5)2Cl", "note": "Its own record has doubts.", "ωB97M-V": -26.2, "PW6B95-D3(BJ)": -31.1, "PBE0-D3(BJ)": -22.9, "r²SCAN-D4": -16.5}], "agreement": {"margin": 4.0, "all methods": {"on_each_member's_sign": {"agree": 22, "disagree": 0}, "on_each_pair's_order": {"agree": 206, "disagree": 6, "too_close_to_tell": 19}}, "PW6B95-D3(BJ) against ωB97M-V": {"on_each_member's_sign": {"agree": 22, "disagree": 0}, "on_each_pair's_order": {"agree": 215, "disagree": 2, "too_close_to_tell": 14}, "mean_difference": -5.54, "mean_absolute_difference_as_percent_of_the_mean_size": 9.8, "mean_absolute_difference_in_changes_between_members_as_percent_of_their_mean_size": 7.2}, "PBE0-D3(BJ) against ωB97M-V": {"on_each_member's_sign": {"agree": 22, "disagree": 0}, "on_each_pair's_order": {"agree": 213, "disagree": 1, "too_close_to_tell": 17}, "mean_difference": -1.93, "mean_absolute_difference_as_percent_of_the_mean_size": 7.8, "mean_absolute_difference_in_changes_between_members_as_percent_of_their_mean_size": 7.6}, "r²SCAN-D4 against ωB97M-V": {"on_each_member's_sign": {"agree": 22, "disagree": 0}, "on_each_pair's_order": {"agree": 209, "disagree": 6, "too_close_to_tell": 16}, "mean_difference": -0.414, "mean_absolute_difference_as_percent_of_the_mean_size": 12.3, "mean_absolute_difference_in_changes_between_members_as_percent_of_their_mean_size": 14.6}}}]}